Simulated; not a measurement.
{"material": "R-3c TeO₃(11-20) on P-4m2 CdZnTe₂(100) [zincblende (110)]", "family": "junctions of semiconductors and insulators", "design": {"substrate": "CdZnTe2", "film": "TeO3", "fit": 1}, "method": "One abrupt interface between two stoichiometric slabs in vacuum, at 0 K, with the film strained to the substrate. Indices are on the axes of each space group's standard setting. Each crystal was relaxed beforehand in r²SCAN+rVV10 in VASP. The learned potential PET-MAD ranked its faces and endings, and with D3 chose the arrangement, and but for magnetic metals and some other magnets set the film's thinning and inner displacements and each slab's far face, which DFT holds as they are. r²SCAN+rVV10 in our DFT code (PAW, 480 eV, dipole correction) relaxed up to 6 Å on each side of the interface, and the same atoms of each slab alone, for up to three pairs of endings. The values are those of the pair with the highest work of separation less the cost of its two cuts, which is the potential's less what the bare slabs gain in DFT. Band edges are those of the unstrained bulk crystals in HSE06, plus any spin–orbit shift from r²SCAN in VASP, lined up by the atoms' potentials in each slab's middle, and followed to the interface along any field there.", "check_against_measurements": {"summary": "The valence offsets were compared with published measurements on 103 pairs, whatever face was measured, and the conduction offsets on 40, many of them derived from measured gaps. They were 0.91 and 0.93 eV off (root mean square). Half of the valence offsets were within 0.38 eV, but 19 missed by over 1 eV, and the worst by 3.9 eV. Sorted afterwards, those with a face that is said to be made neutral by a partly filled plane, or with a warning of a field, did no better than predicting no change, and those with a gap of over 6 eV were about 1.2 eV off. The work and the dipole are unchecked. About a fifth of the library was added after this comparison: most of its magnets, ordered alloys and semimetals, every crystal of over 24 atoms, and those with Pr, Nd or a noble gas.", "properties": {"valence offset": {"bar": "missed, with a mean error in a change of 0.92 eV, against a bar of 0.35 and 1.76 for predicting no change", "least_change_taken_as_resolved": "0.95 eV"}, "conduction offset": {"bar": "missed, with a mean error in a change of 0.70 eV, against a bar of 0.35 and 1.42 for predicting no change", "least_change_taken_as_resolved": "0.95 eV"}}}, "known_limit": "Our DFT code often warns that a k-mesh, which is shifted off Γ, lacks the crystal's symmetry. For 107 bulk crystals with that warning, the HSE06 gaps were within 0.1 eV of VASP's. Its effect on the slabs is untested.", "warnings": ["Under this face, CdZnTe₂'s ordered cell has planes with unlike shares of Cd and Zn, where a random alloy's are alike. So its bare levels and the values belong to this ordering and ending, and needn't be the alloy's.", "CdZnTe₂ is a small ordered cell, which stands for a crystal whose mixed atoms are usually disordered. Its gap and band edges may differ from a random one's by a few tenths of an eV.", "Nothing tests how far the two crystals would react in time, or whether this interface could be grown. Other faces, endings or oxygen contents can give very different values."], "caution": "Some of these results are doubtful; see the notes after them.", "substrate": {"formula": "CdZnTe2", "space_group": "P-4m2", "lattice_lengths_A": [4.431, 4.431, 6.381], "face": "(100)", "cells_in_the_ending": 1, "outer_planes_before_relaxing": "CdTe, ZnTe at 2.2 Å", "on_the_relaxed_bare_face": "each element's outermost atom lies at a depth of 0.0 Å for Te, 0.7 Å for Cd and 2.3 Å for Zn", "hse06_gap_eV": 1.53, "r2scan_rvv10_gap_without_spin_orbit_coupling_eV": 1.36, "spin_orbit_coupling_included": true, "bare_ionisation_energy_eV": 5.32, "bare_electron_affinity_eV": 3.79}, "film": {"formula": "TeO3", "space_group": "R-3c", "lattice_lengths_A": [4.883, 4.883, 13.041], "face": "(11-20)", "cells_in_the_ending": 1, "outer_planes_before_relaxing": "O, O₂ at 0.8 Å, Te₂ at 1.6 Å, O₃ at 2.4 Å (the cut goes through a plane of O₃, and leaves it partly filled, with O)", "on_the_relaxed_bare_face": "each element's outermost atom lies at a depth of 0.0 Å for O and 1.5 Å for Te", "note": "The lattice lengths are the unstrained crystal's, and the bare levels the strained film's.", "hse06_gap_eV": 3.15, "r2scan_rvv10_gap_without_spin_orbit_coupling_eV": 2.13, "spin_orbit_coupling_included": true, "bare_ionisation_energy_eV": 9.52, "bare_electron_affinity_eV": 6.38}, "fit": "3 cells of TeO₃(11-20) on 4 of CdZnTe₂(100), with [1-100] along [010], in 113.1 Å² and 272 atoms; the film is strained by +4.8% and −2.1% in the plane and −0.1% along its normal", "values": {"valence_offset_eV": -2.34, "conduction_offset_eV": -0.73, "work_of_separation_J_per_m2": 1.38, "shortest_distance_across_A": 1.87, "interface_dipole_eV": 1.86, "alignment": "staggered (type II), with the lower conduction edge in TeO₃ and the higher valence edge in CdZnTe₂"}, "standard_errors": {"valence_offset_eV": 0.35, "conduction_offset_eV": 0.35, "interface_dipole_eV": 0.41, "shortest_distance_across_A": 0.01}, "definitions": {"valence_offset_eV": "The film's valence edge less the substrate's.", "conduction_offset_eV": "The film's conduction edge less the substrate's.", "work_of_separation_J_per_m2": "The energy to part the interface into two relaxed slabs, with the film still strained.", "shortest_distance_across_A": "The shortest distance between an atom of the substrate and one of the film.", "interface_dipole_eV": "How far joining raises the film's levels against the substrate's, from where a common vacuum level puts them.", "standard_errors": "Rough allowances for tied endings, a field in a slab, charge in r²SCAN's bands or a semimetal's gap on the k-mesh. They aren't statistical, and leave out the method's own error."}, "search": ["the learned potential PET-MAD, with D3's dispersion, relaxed 48 placings of 4 pairs of endings, and has a work of separation of 1.51 J/m² for this one", "CdZnTe₂ ends, before relaxing and in one cell of its face, in CdTe, ZnTe at 2.2 Å", "TeO₃ ends, before relaxing and in one cell of its face, in O, O₂ at 0.8 Å, Te₂ at 1.6 Å, O₃ at 2.4 Å (the cut goes through a plane of O₃, and leaves it partly filled, with O)", "CdZnTe₂'s indices are on its ordered cell's axes, and its (100) is the (110) face of its parent zincblende"], "other_endings": ["in the same DFT with CdZnTe₂ ending in ZnTe, CdTe at 2.2 Å, which ranks 0.00 J/m² behind: valence offset −3.05 eV, conduction offset −1.43 eV, dipole +1.05 eV and work of separation 1.38 J/m², with a bare ionisation energy of 5.42 eV for CdZnTe₂ and O–Zn nearest across (its joined cell's furthest atom, of Zn, moved 1.53 Å; less sure, for charge in r²SCAN's own bands, states deep in a bare slab's gap, a rearranged joined cell and a rearranged bare slab)", "in the same DFT with CdZnTe₂ ending in ZnTe, CdTe at 2.2 Å and TeO₃ ending in O₃, Te₂ at 0.9 Å, O₃ at 1.7 Å, O₃ at 2.5 Å, which ranks 0.25 J/m² behind: valence offset −3.04 eV, conduction offset −1.43 eV, dipole +2.92 eV and work of separation 1.34 J/m², with a bare ionisation energy of 5.42 eV for CdZnTe₂, a bare ionisation energy of 11.39 eV for TeO₃ and O–Zn nearest across (its joined cell's furthest atom, of Zn, moved 2.37 Å; less sure, for charge in r²SCAN's own bands, states deep in a bare slab's gap, a rearranged joined cell and the start of a reaction or of mixing)", "another pair of endings ties with the first, in this ranking or in the potential's alone, so its values could have come first"], "bonding": "shortest distance across 1.87 Å (O–Te, the film's atom first); contacts within 1.17 times their covalent radii and 0.7 Å of both atoms' shortest: O–Te 2.7 per nm² at 1.87–2.00 Å, O–Cd 8.8 per nm² at 2.14–2.36 Å", "structure": {"cell_A": [[8.861, 0.0, 0.0], [0.0, 12.761, 0.0], [0.0, 0.0, 56.0]], "symbols": "Zn Te Cd Te Zn Te Cd Te Zn Te Cd Te Zn Te Cd Te Zn Te Cd Te Zn Te Cd Te Zn Te Cd Te Zn Te Cd Te Zn Te Cd Te Zn Te Cd Te Zn Te Cd Te Zn Te Cd Te Zn Te Cd Te Zn Te Cd Te Zn Te Cd Te Zn Te Cd Te Zn Te Cd Te Zn Te Cd Te Zn Te Cd Te Zn Te Cd Te O O O Te Te O O O O O O Te Te O O O O O O Te Te O O O O O O Te Te O O O O O O Te Te O O O O O O Te Te O O O O O O Te Te O O O O O O Te Te O O O O O O Te Te O O O O O O Te Te O O O O O O Te Te O O O O O O Te Te O O O O O O Te Te O O O O O O Te Te O O O O O O Te Te O O O O O O Te Te O O O O O O Te Te O O O O O O Te Te O O O O O O Te Te O O O O O O Te Te O O O O O O Te Te O O O O O O Te Te O O O O O O Te Te O O O O O O Te Te O O O", "substrate_atoms": 80, "positions_from_the_learned_potential_A": [[2.21, 2.78, 7.85], [8.86, 1.64, 7.06], [0.0, 0.09, 9.41], [2.21, 4.72, 9.58], [2.22, 3.19, 11.73], [0.0, 1.73, 11.73], [0.0, 0.0, 13.95], [2.22, 4.65, 13.95], [2.22, 3.19, 16.16], [0.0, 1.73, 16.16], [0.0, 0.0, 18.38], [2.22, 4.65, 18.38], [2.22, 3.19, 20.59], [0.0, 1.73, 20.59], [8.79, 0.11, 22.89], [2.21, 4.7, 22.75], [2.11, 2.89, 24.61], [8.73, 1.79, 25.16], [8.5, 0.14, 27.52], [0.74, 6.01, 26.74], [2.21, 9.16, 7.85], [8.86, 8.03, 7.06], [0.0, 6.47, 9.41], [2.21, 11.1, 9.58], [2.22, 9.57, 11.73], [0.0, 8.11, 11.73], [0.0, 6.38, 13.95], [2.22, 11.03, 13.95], [2.22, 9.57, 16.16], [0.0, 8.11, 16.16], [0.0, 6.38, 18.38], [2.22, 11.03, 18.38], [2.22, 9.57, 20.59], [0.0, 8.11, 20.59], [8.78, 6.32, 22.72], [2.19, 11.13, 22.74], [2.36, 9.45, 24.76], [0.07, 8.05, 24.93], [8.27, 6.34, 29.28], [1.9, 11.13, 26.65], [6.64, 2.78, 7.85], [4.43, 1.64, 7.06], [4.43, 0.09, 9.41], [6.65, 4.72, 9.58], [6.65, 3.19, 11.73], [4.43, 1.73, 11.73], [4.43, 0.0, 13.95], [6.65, 4.65, 13.95], [6.65, 3.19, 16.16], [4.43, 1.73, 16.16], [4.43, 0.0, 18.38], [6.65, 4.65, 18.38], [6.65, 3.19, 20.59], [4.43, 1.73, 20.59], [4.49, 0.03, 22.85], [6.61, 4.6, 22.87], [6.6, 3.4, 25.25], [4.4, 1.77, 25.12], [4.29, 12.42, 27.02], [5.73, 3.98, 27.81], [6.64, 9.16, 7.85], [4.43, 8.03, 7.06], [4.43, 6.47, 9.41], [6.65, 11.1, 9.58], [6.65, 9.57, 11.73], [4.43, 8.11, 11.73], [4.43, 6.38, 13.95], [6.65, 11.03, 13.95], [6.65, 9.57, 16.16], [4.43, 8.11, 16.16], [4.43, 6.38, 18.38], [6.65, 11.03, 18.38], [6.65, 9.57, 20.59], [4.43, 8.11, 20.59], [4.47, 6.36, 22.76], [6.68, 11.01, 22.84], [6.66, 9.67, 25.14], [4.53, 8.06, 24.94], [3.35, 6.99, 27.21], [6.56, 10.94, 27.33], [4.31, 3.9, 48.94], [5.15, 2.63, 48.65], [2.53, 2.05, 47.89], [3.93, 3.11, 47.18], [0.92, 0.92, 47.25], [5.32, 4.16, 46.39], [2.26, 12.55, 46.45], [2.55, 4.24, 46.44], [4.01, 1.95, 45.66], [0.81, 2.04, 45.7], [3.88, 6.28, 45.43], [8.32, 3.07, 44.76], [2.42, 5.19, 44.76], [0.94, 4.12, 44.11], [3.75, 4.11, 43.89], [7.0, 4.15, 43.89], [5.51, 6.24, 43.19], [5.24, 2.01, 43.17], [2.42, 2.0, 42.96], [3.9, 3.07, 42.27], [0.94, 0.94, 42.27], [5.37, 4.13, 41.63], [2.3, 12.62, 41.42], [2.54, 4.15, 41.42], [4.01, 2.03, 40.68], [0.82, 1.98, 40.68], [3.9, 6.26, 40.48], [8.33, 3.07, 39.83], [2.42, 5.19, 39.83], [0.94, 4.13, 39.19], [3.78, 4.11, 38.98], [6.97, 4.15, 38.97], [5.49, 6.28, 38.24], [5.26, 1.98, 38.24], [2.42, 2.0, 38.04], [3.9, 3.07, 37.39], [0.94, 0.94, 37.39], [5.37, 4.13, 36.75], [2.3, 12.62, 36.54], [2.54, 4.15, 36.53], [4.01, 2.03, 35.8], [0.82, 1.98, 35.8], [3.9, 6.26, 35.59], [8.33, 3.07, 34.95], [2.42, 5.19, 34.95], [0.94, 4.14, 34.25], [3.78, 4.16, 34.04], [6.99, 4.12, 34.03], [5.53, 6.28, 33.33], [5.25, 1.97, 33.32], [2.43, 2.0, 33.15], [3.9, 3.04, 32.51], [0.95, 0.94, 32.46], [5.34, 4.12, 31.78], [2.32, 12.69, 31.57], [2.51, 4.06, 31.59], [4.03, 2.09, 30.77], [0.81, 1.99, 30.84], [3.94, 6.19, 30.83], [2.3, 11.61, 29.97], [5.43, 1.01, 30.05], [3.77, 12.63, 29.19], [7.15, 4.4, 29.04], [5.04, 5.76, 28.14], [1.36, 8.15, 48.94], [2.2, 6.88, 48.65], [8.44, 6.31, 47.89], [0.98, 7.37, 47.18], [6.83, 5.17, 47.25], [2.36, 8.41, 46.39], [8.17, 4.04, 46.45], [8.46, 8.5, 46.44], [1.06, 6.21, 45.66], [6.72, 6.29, 45.7], [0.93, 10.53, 45.43], [5.37, 7.32, 44.76], [8.33, 9.45, 44.76], [6.85, 8.37, 44.11], [0.79, 8.36, 43.89], [4.04, 8.41, 43.89], [2.55, 10.49, 43.19], [2.28, 6.26, 43.17], [8.33, 6.26, 42.96], [0.94, 7.32, 42.27], [6.85, 5.19, 42.27], [2.42, 8.38, 41.63], [8.21, 4.11, 41.42], [8.44, 8.4, 41.42], [1.06, 6.28, 40.68], [6.73, 6.23, 40.68], [0.94, 10.51, 40.48], [5.37, 7.32, 39.83], [8.33, 9.45, 39.83], [6.85, 8.38, 39.19], [0.82, 8.36, 38.98], [4.01, 8.4, 38.97], [2.54, 10.53, 38.24], [2.3, 6.23, 38.24], [8.33, 6.26, 38.04], [0.94, 7.32, 37.39], [6.85, 5.19, 37.39], [2.42, 8.38, 36.75], [8.21, 4.11, 36.54], [8.44, 8.4, 36.53], [1.06, 6.28, 35.8], [6.73, 6.23, 35.8], [0.94, 10.51, 35.59], [5.37, 7.32, 34.95], [8.33, 9.45, 34.95], [6.86, 8.38, 34.26], [0.81, 8.42, 33.99], [4.05, 8.37, 33.98], [2.56, 10.52, 33.33], [2.29, 6.23, 33.3], [8.35, 6.27, 33.04], [0.98, 7.32, 32.46], [6.83, 5.18, 32.46], [2.43, 8.36, 31.73], [8.21, 4.26, 31.44], [8.5, 8.23, 31.32], [1.19, 6.3, 30.67], [6.61, 6.25, 30.85], [0.99, 10.49, 30.91], [8.28, 2.98, 29.97], [2.54, 5.07, 30.01], [0.85, 4.06, 29.22], [3.96, 8.16, 28.87], [2.24, 10.28, 28.45], [7.27, 12.41, 48.94], [8.11, 11.14, 48.65], [5.48, 10.56, 47.89], [6.89, 11.62, 47.18], [3.88, 9.43, 47.25], [8.27, 12.67, 46.39], [5.21, 8.29, 46.45], [5.51, 12.75, 46.44], [6.97, 10.46, 45.66], [3.77, 10.55, 45.7], [6.83, 2.03, 45.43], [2.41, 11.57, 44.76], [5.37, 0.94, 44.76], [3.9, 12.62, 44.11], [6.7, 12.62, 43.89], [1.09, 12.66, 43.89], [8.46, 1.99, 43.19], [8.19, 10.51, 43.17], [5.37, 10.51, 42.96], [6.85, 11.57, 42.27], [3.9, 9.45, 42.27], [8.33, 12.64, 41.63], [5.25, 8.36, 41.42], [5.49, 12.66, 41.42], [6.97, 10.53, 40.68], [3.78, 10.49, 40.68], [6.85, 2.0, 40.48], [2.42, 11.57, 39.83], [5.37, 0.94, 39.83], [3.9, 12.64, 39.19], [6.73, 12.62, 38.98], [1.06, 12.66, 38.97], [8.45, 2.03, 38.24], [8.21, 10.49, 38.24], [5.37, 10.51, 38.04], [6.85, 11.57, 37.39], [3.9, 9.45, 37.39], [8.33, 12.64, 36.75], [5.25, 8.36, 36.54], [5.49, 12.66, 36.53], [6.97, 10.53, 35.8], [3.78, 10.49, 35.8], [6.85, 2.0, 35.59], [2.42, 11.57, 34.95], [5.37, 0.94, 34.95], [3.9, 12.64, 34.25], [6.73, 12.66, 34.04], [1.06, 12.62, 34.04], [8.48, 2.04, 33.32], [8.18, 10.46, 33.29], [5.38, 10.52, 33.09], [6.86, 11.58, 32.48], [3.88, 9.48, 32.42], [8.3, 12.65, 31.76], [5.25, 8.5, 31.44], [5.49, 12.61, 31.53], [6.99, 10.59, 30.77], [3.7, 10.52, 30.79], [6.83, 2.11, 30.88], [5.21, 7.32, 29.95], [8.43, 9.62, 30.0], [6.77, 8.0, 29.07], [0.98, 12.6, 29.13], [7.89, 2.03, 28.4]], "relaxed_positions_A": [[2.21, 2.78, 7.85], [8.86, 1.64, 7.06], [0.0, 0.09, 9.41], [2.21, 4.72, 9.58], [2.22, 3.19, 11.73], [0.0, 1.73, 11.73], [0.0, 0.0, 13.95], [2.22, 4.65, 13.95], [2.22, 3.19, 16.16], [0.0, 1.73, 16.16], [0.0, 0.0, 18.38], [2.22, 4.65, 18.38], [2.22, 3.19, 20.59], [0.0, 1.73, 20.59], [8.88, 0.07, 22.88], [2.21, 4.76, 22.67], [1.84, 3.57, 24.95], [8.83, 1.74, 25.13], [8.57, 0.16, 27.51], [0.9, 5.73, 26.58], [2.21, 9.16, 7.85], [8.86, 8.03, 7.06], [0.0, 6.47, 9.41], [2.21, 11.1, 9.58], [2.22, 9.57, 11.73], [0.0, 8.11, 11.73], [0.0, 6.38, 13.95], [2.22, 11.03, 13.95], [2.22, 9.57, 16.16], [0.0, 8.11, 16.16], [0.0, 6.38, 18.38], [2.22, 11.03, 18.38], [2.22, 9.57, 20.59], [0.0, 8.11, 20.59], [8.76, 6.31, 22.7], [2.22, 11.06, 22.81], [2.39, 9.31, 24.81], [0.12, 7.9, 25.0], [8.39, 6.28, 29.43], [1.94, 11.07, 26.72], [6.64, 2.78, 7.85], [4.43, 1.64, 7.06], [4.43, 0.09, 9.41], [6.65, 4.72, 9.58], [6.65, 3.19, 11.73], [4.43, 1.73, 11.73], [4.43, 0.0, 13.95], [6.65, 4.65, 13.95], [6.65, 3.19, 16.16], [4.43, 1.73, 16.16], [4.43, 0.0, 18.38], [6.65, 4.65, 18.38], [6.65, 3.19, 20.59], [4.43, 1.73, 20.59], [4.41, 0.12, 22.93], [6.61, 4.57, 22.88], [6.61, 3.13, 25.15], [4.13, 1.97, 25.1], [4.19, 12.67, 27.01], [5.82, 3.65, 27.67], [6.64, 9.16, 7.85], [4.43, 8.03, 7.06], [4.43, 6.47, 9.41], [6.65, 11.1, 9.58], [6.65, 9.57, 11.73], [4.43, 8.11, 11.73], [4.43, 6.38, 13.95], [6.65, 11.03, 13.95], [6.65, 9.57, 16.16], [4.43, 8.11, 16.16], [4.43, 6.38, 18.38], [6.65, 11.03, 18.38], [6.65, 9.57, 20.59], [4.43, 8.11, 20.59], [4.49, 6.39, 22.81], [6.65, 11.09, 22.81], [6.37, 9.88, 25.12], [4.58, 7.99, 25.07], [3.44, 6.84, 27.41], [6.42, 11.1, 27.33], [4.32, 3.89, 49.0], [5.16, 2.62, 48.71], [2.54, 2.04, 47.95], [3.94, 3.1, 47.24], [0.93, 0.91, 47.31], [5.32, 4.15, 46.45], [2.26, 12.54, 46.51], [2.56, 4.23, 46.5], [4.02, 1.95, 45.72], [0.82, 2.03, 45.76], [3.89, 6.27, 45.49], [8.33, 3.06, 44.83], [2.43, 5.18, 44.82], [0.95, 4.11, 44.17], [3.75, 4.1, 43.95], [7.0, 4.15, 43.96], [5.51, 6.23, 43.25], [5.24, 2.0, 43.23], [2.43, 1.99, 43.02], [3.9, 3.06, 42.33], [0.95, 0.93, 42.33], [5.38, 4.12, 41.69], [2.31, 12.61, 41.48], [2.54, 4.14, 41.48], [4.02, 2.02, 40.74], [0.83, 1.97, 40.74], [3.9, 6.25, 40.54], [8.34, 3.06, 39.89], [2.43, 5.19, 39.89], [0.95, 4.12, 39.25], [3.78, 4.1, 39.04], [6.97, 4.14, 39.04], [5.5, 6.27, 38.3], [5.26, 1.97, 38.3], [2.43, 1.99, 38.1], [3.9, 3.06, 37.45], [0.95, 0.93, 37.45], [5.38, 4.12, 36.81], [2.31, 12.61, 36.6], [2.54, 4.14, 36.6], [4.02, 2.02, 35.86], [0.83, 1.97, 35.86], [3.9, 6.25, 35.66], [8.34, 3.06, 35.01], [2.43, 5.19, 35.01], [0.94, 4.13, 34.36], [3.75, 4.11, 34.14], [6.98, 4.02, 34.08], [5.49, 6.24, 33.45], [5.19, 1.96, 33.4], [2.42, 2.04, 33.17], [3.9, 3.09, 32.56], [0.96, 0.95, 32.52], [5.36, 4.16, 31.93], [2.32, 12.72, 31.63], [2.63, 4.21, 31.61], [4.06, 2.11, 30.88], [0.74, 2.02, 30.94], [4.38, 5.68, 29.97], [2.34, 11.62, 30.05], [5.46, 1.03, 30.14], [3.71, 12.7, 29.26], [7.07, 4.36, 29.05], [4.83, 5.15, 27.17], [1.37, 8.14, 49.0], [2.2, 6.87, 48.71], [8.44, 6.3, 47.95], [0.99, 7.36, 47.24], [6.84, 5.16, 47.31], [2.37, 8.41, 46.45], [8.17, 4.03, 46.51], [8.47, 8.49, 46.5], [1.07, 6.2, 45.72], [6.73, 6.28, 45.76], [0.93, 10.53, 45.49], [5.37, 7.31, 44.83], [8.33, 9.44, 44.82], [6.86, 8.36, 44.17], [0.8, 8.35, 43.95], [4.05, 8.4, 43.96], [2.56, 10.49, 43.25], [2.29, 6.25, 43.23], [8.33, 6.25, 43.02], [0.95, 7.31, 42.33], [6.86, 5.19, 42.33], [2.43, 8.38, 41.69], [8.21, 4.1, 41.48], [8.45, 8.39, 41.48], [1.07, 6.27, 40.74], [6.74, 6.22, 40.74], [0.95, 10.5, 40.54], [5.38, 7.31, 39.89], [8.33, 9.44, 39.89], [6.86, 8.38, 39.25], [0.83, 8.35, 39.04], [4.02, 8.39, 39.04], [2.55, 10.53, 38.3], [2.31, 6.22, 38.3], [8.33, 6.25, 38.1], [0.95, 7.31, 37.45], [6.86, 5.19, 37.45], [2.43, 8.38, 36.81], [8.21, 4.1, 36.6], [8.45, 8.39, 36.6], [1.07, 6.27, 35.86], [6.74, 6.22, 35.86], [0.95, 10.5, 35.66], [5.38, 7.31, 35.01], [8.33, 9.44, 35.01], [6.86, 8.38, 34.37], [0.76, 8.42, 34.01], [4.14, 8.42, 34.07], [2.62, 10.52, 33.42], [2.32, 6.24, 33.47], [8.23, 6.24, 33.3], [0.99, 7.25, 32.51], [6.85, 5.21, 32.58], [2.62, 8.3, 31.86], [8.22, 4.33, 31.46], [8.51, 8.23, 30.74], [1.69, 6.2, 29.88], [6.66, 6.32, 31.04], [1.09, 10.43, 30.97], [8.2, 2.99, 30.04], [2.64, 4.62, 29.73], [0.79, 3.83, 29.17], [4.01, 8.18, 28.98], [2.29, 10.31, 28.52], [7.27, 12.4, 49.0], [8.11, 11.13, 48.71], [5.49, 10.55, 47.95], [6.89, 11.61, 47.24], [3.88, 9.42, 47.31], [8.28, 12.66, 46.45], [5.22, 8.29, 46.51], [5.52, 12.74, 46.5], [6.97, 10.45, 45.72], [3.77, 10.54, 45.76], [6.84, 2.02, 45.49], [2.42, 11.56, 44.83], [5.38, 0.93, 44.82], [3.9, 12.62, 44.17], [6.71, 12.61, 43.95], [1.1, 12.65, 43.96], [8.47, 1.98, 43.25], [8.2, 10.51, 43.23], [5.38, 10.5, 43.02], [6.86, 11.57, 42.33], [3.9, 9.44, 42.33], [8.33, 12.63, 41.69], [5.26, 8.35, 41.48], [5.5, 12.65, 41.48], [6.98, 10.53, 40.74], [3.79, 10.48, 40.74], [6.86, 1.99, 40.54], [2.43, 11.57, 39.89], [5.38, 0.93, 39.89], [3.9, 12.63, 39.25], [6.74, 12.61, 39.04], [1.07, 12.65, 39.04], [8.45, 2.02, 38.3], [8.22, 10.48, 38.3], [5.38, 10.5, 38.1], [6.86, 11.57, 37.45], [3.9, 9.44, 37.45], [8.33, 12.63, 36.81], [5.26, 8.35, 36.6], [5.5, 12.65, 36.6], [6.98, 10.53, 35.86], [3.79, 10.48, 35.86], [6.86, 1.99, 35.66], [2.43, 11.57, 35.01], [5.38, 0.93, 35.01], [3.91, 12.63, 34.36], [6.71, 12.64, 34.1], [1.11, 12.63, 34.09], [8.51, 2.01, 33.42], [8.16, 10.46, 33.38], [5.42, 10.51, 33.13], [6.87, 11.59, 32.53], [3.93, 9.48, 32.46], [8.33, 12.65, 31.88], [5.31, 8.47, 31.5], [5.52, 12.64, 31.63], [7.06, 10.66, 30.84], [3.76, 10.6, 30.88], [6.79, 2.15, 31.03], [5.28, 7.31, 29.99], [8.52, 9.84, 29.89], [6.65, 7.52, 28.76], [0.86, 12.45, 29.29], [7.76, 1.87, 28.6]], "largest_force_eV_per_A": 0.043}, "notes_on_the_results": {"warnings": ["Alone, the slab of TeO₃ carries a field, by which its bare levels were moved 0.12 eV.", "Alone, the slab of TeO₃ has states deep in its gap, as a face that isn't fully reconstructed does. Its bare levels, the dipole and the work may therefore be far from a real surface's, and so may the line-up where the crystals hardly bond.", "The joined cell has rearranged, moving an atom of Cd in CdZnTe₂ by 2.2 Å and an atom of O in TeO₃ by 1.9 Å, and another search could end elsewhere.", "The crystals have begun to react or mix, and the values include that. These atoms have lost at least half of their shortest bonds to their own crystal, and are bonded to the other: 1 Cd of CdZnTe₂ (from Te to O), 1 Te of CdZnTe₂ (from Cd to O), 1 O of TeO₃ (from Te to Te) and 2 O of TeO₃ (from Te to Cd).", "Alone, the slab of TeO₃ has rearranged, moving an atom of O by 2.6 Å. Its bare levels are that slab's, and the work is measured against it."]}, "run_times": ["structure search with the learned potential PET-MAD and D3 (272 atoms): 1,408 s on 16 vCPUs (AMD EPYC).", "r²SCAN+rVV10 potentials and edges of a bulk crystal in our DFT code, 2 runs (4 to 8 atoms): 5 to 7 s each on 16 vCPUs (AMD EPYC, Intel Xeon).", "HSE06 band edges of a bulk crystal in our DFT code, 2 runs (4 to 8 atoms): 8 to 11 s each on 16 vCPUs (AMD EPYC).", "r²SCAN+rVV10 relaxation of a slab in our DFT code, 8 runs (80 to 272 atoms): 58 to 3,606 s each on 16 vCPUs (AMD EPYC, Intel Xeon).", "r²SCAN+rVV10 single point of a slab in our DFT code, 3 runs (272 atoms): 210 to 463 s each on 60 vCPUs (AMD EPYC, Intel Xeon).", "r²SCAN+rVV10 single point of a slab in our DFT code, 4 runs (80 to 192 atoms): 141 to 220 s each on 16 vCPUs (AMD EPYC, Intel Xeon)."]}